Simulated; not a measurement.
{"series": "Single impacts of Cl on a rearranged form of bare β-Si₃N₄(0001), along the normal, aimed at point 1 of an evenly scattered sequence", "what_changes": "the impact's energy", "about": "These values are gathered from the members' own records, and the series may have further members that aren't given here. A pair of members is compared in the methods that have both. The methods disagree on it if two put it in opposite orders, each by more than any stated margin, and it's otherwise too close to tell if one is within that margin. Signs are counted likewise. A percentage is null where the mean size is within the margin. Agreement between methods doesn't show that they're right.", "quantities": [{"quantity": "the share of its energy that the projectile takes away, in %", "methods_and_checks": ["Each value is from one trajectory of a neutral atom into a slab at rest, by Born–Oppenheimer dynamics in VASP in the functional that is named. It hasn't been checked against measurements. The periodic cells are small, which can change what leaves and the damage. Such cells were tested against much larger ones with Ar, on a learned potential. Where either cell lost an atom off its top, both lost as many in about 70%. The counts of broken bonds differed by 28% of their mean. Bonds are judged by distance."], "members": [{"member": "5 eV", "note": "In r²SCAN: The Cl stays, and once relaxed lies 1.2 Å above the host's top, bonded to 1 Si (2.04 Å). Nothing leaves within 257 fs. Once relaxed, the slab's remaining atoms are within 0.4 Å of their places, and no bond between them is broken or new. Its own record lists a doubt.", "r²SCAN": 0.0, "PBEsol": 0.0, "RPBE": 0.0}, {"member": "25 eV", "note": "In r²SCAN: The Cl stays, and once relaxed lies 1.4 Å above the host's top, bonded to 1 Si (2.12 Å). Nothing leaves within 638 fs. Once relaxed, the slab's remaining atoms are within 0.4 Å of their places, and no bond between them is broken or new. Its own record lists a doubt.", "r²SCAN": 0.0}]}, {"quantity": "the projectile's greatest depth beneath the host's highest atom, in Å", "methods_and_checks": ["Each value is from one trajectory of a neutral atom into a slab at rest, by Born–Oppenheimer dynamics in VASP in the functional that is named. It hasn't been checked against measurements."], "members": [{"member": "5 eV", "note": "Its own record lists a doubt.", "r²SCAN": 0.2, "PBEsol": 0.25, "RPBE": 0.27}, {"member": "25 eV", "note": "Its own record lists a doubt.", "r²SCAN": 0.71}]}, {"quantity": "the greatest kinetic energy of any of the slab's atoms, in eV", "methods_and_checks": ["Each value is from one trajectory of a neutral atom into a slab at rest, by Born–Oppenheimer dynamics in VASP in the functional that is named. It hasn't been checked against measurements."], "members": [{"member": "5 eV", "note": "Its own record lists a doubt.", "r²SCAN": 0.71, "PBEsol": 0.89, "RPBE": 0.62}, {"member": "25 eV", "note": "Its own record lists a doubt.", "r²SCAN": 9.02}]}, {"quantity": "the potential energy at the step with the greatest force on the projectile, in eV", "methods_and_checks": ["Single points in VASP on structures from one r²SCAN trajectory for each member, counted from the slab at rest and the projectile far away. All the methods share those structures, and what an impact leaves is partly chance, so their agreement doesn't make a jump between members a trend. No such energy has been checked against a measurement."], "members": [{"member": "5 eV", "note": "Its own record lists a doubt.", "r²SCAN": 2.92, "r²SCAN+rVV10": 2.73, "PBEsol": 2.4, "RPBE": 3.47}, {"member": "25 eV", "note": "Its own record lists a doubt.", "r²SCAN": 13.72, "r²SCAN+rVV10": 13.53, "PBEsol": 12.87, "RPBE": 14.37}], "agreement": {"margin": 0.2, "all methods": {"on_each_member's_sign": {"agree": 2, "disagree": 0}, "on_each_pair's_order": {"agree": 1, "disagree": 0}}, "r²SCAN+rVV10 against r²SCAN": {"on_each_member's_sign": {"agree": 2, "disagree": 0}, "on_each_pair's_order": {"agree": 1, "disagree": 0}, "mean_difference": -0.19, "mean_absolute_difference_as_percent_of_the_mean_size": 2.3, "mean_absolute_difference_in_changes_between_members_as_percent_of_their_mean_size": 0.0}, "PBEsol against r²SCAN": {"on_each_member's_sign": {"agree": 2, "disagree": 0}, "on_each_pair's_order": {"agree": 1, "disagree": 0}, "mean_difference": -0.685, "mean_absolute_difference_as_percent_of_the_mean_size": 8.2, "mean_absolute_difference_in_changes_between_members_as_percent_of_their_mean_size": 3.1}, "RPBE against r²SCAN": {"on_each_member's_sign": {"agree": 2, "disagree": 0}, "on_each_pair's_order": {"agree": 1, "disagree": 0}, "mean_difference": 0.6, "mean_absolute_difference_as_percent_of_the_mean_size": 7.2, "mean_absolute_difference_in_changes_between_members_as_percent_of_their_mean_size": 0.9}}}, {"quantity": "the lasting energy of the relaxed slab and of all that left it, in eV", "methods_and_checks": ["Single points in VASP on structures from one r²SCAN trajectory for each member, counted from the slab at rest and the projectile far away. All the methods share those structures, and what an impact leaves is partly chance, so their agreement doesn't make a jump between members a trend. No such energy has been checked against a measurement. The periodic cells are small, which can change what leaves and the damage. Such cells were tested against much larger ones with Ar, on a learned potential. Where either cell lost an atom off its top, both lost as many in about 70%. The counts of broken bonds differed by 28% of their mean. Bonds are judged by distance."], "members": [{"member": "5 eV", "note": "Its own record lists a doubt.", "r²SCAN": -3.3, "r²SCAN+rVV10": -3.42, "PBEsol": -3.29, "RPBE": -2.81}, {"member": "25 eV", "note": "Its own record lists a doubt.", "r²SCAN": -1.7, "r²SCAN+rVV10": -1.81, "PBEsol": -1.88, "RPBE": -1.45}], "agreement": {"margin": 0.3, "all methods": {"on_each_member's_sign": {"agree": 2, "disagree": 0}, "on_each_pair's_order": {"agree": 1, "disagree": 0}}, "r²SCAN+rVV10 against r²SCAN": {"on_each_member's_sign": {"agree": 2, "disagree": 0}, "on_each_pair's_order": {"agree": 1, "disagree": 0}, "mean_difference": -0.115, "mean_absolute_difference_as_percent_of_the_mean_size": 4.6, "mean_absolute_difference_in_changes_between_members_as_percent_of_their_mean_size": 0.6}, "PBEsol against r²SCAN": {"on_each_member's_sign": {"agree": 2, "disagree": 0}, "on_each_pair's_order": {"agree": 1, "disagree": 0}, "mean_difference": -0.085, "mean_absolute_difference_as_percent_of_the_mean_size": 3.8, "mean_absolute_difference_in_changes_between_members_as_percent_of_their_mean_size": 11.9}, "RPBE against r²SCAN": {"on_each_member's_sign": {"agree": 2, "disagree": 0}, "on_each_pair's_order": {"agree": 1, "disagree": 0}, "mean_difference": 0.37, "mean_absolute_difference_as_percent_of_the_mean_size": 14.8, "mean_absolute_difference_in_changes_between_members_as_percent_of_their_mean_size": 15.0}}}]}